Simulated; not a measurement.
{"subject": "Diffusion of N as an interstitial along the coincidence interface of Si-terminated NiSi2(111) with Ta-terminated WC-type TaN(0001)", "series": ["Interstitials diffusing along the coincidence interface of Si-terminated NiSi2(111) with Ta-terminated WC-type TaN(0001), in which the moving element changes", "Diffusion of N as an interstitial along interfaces of NiSi2 (fluorite), in which the liner or cap changes"], "method": "Plane-wave PAW r²SCAN, at a cutoff of 510 eV, with no spin–orbit coupling, zero-point energy, tunnelling or entropy. The periodic cell has 189 sites and one defect, 10.1 Å from its images. Its size is fixed, as are the atoms at its second interface, 16.1 Å away through the NiSi2 and 10.9 Å on the other side. The perfect crystal's cell has 96 sites, and meshes that are about as dense. A learned potential proposed the defect's forms and the hops between them, some of several atoms at once, from 4.5 Å into the NiSi2, where heights are negative, to 1.0 Å beyond the interface. The guest wasn't tried on the sites of the TaN or inside that, where it may lie lower. An optimiser of ours then relaxed on r²SCAN's forces the forms that might be lowest, and the forms and saddles of the lowest routes, aiming at 0.03 eV/Å, on 4 k-points and with a Gaussian smearing of 0.25 eV. Those runs had no spin. For some lesser hop it found only a path that stays under the route's top, and no saddle. Hops in which atoms pass from site to site in a ring round the cell, or that take an antisite about half its width from the rest of the defect, were left out. Each relaxed hop was traced from end to end, in steps that move no atom by more than about 1 Å, so a short one may have no points but its ends and its top. No frequencies were calculated. Each energy is a single point on 24 k-points, with a search for lower electronic states, extrapolated from a smearing of 0.15 eV. There the program solves a few k-points and interpolates to the rest, and the search's trials take a coarser mesh. The other methods are such single points on r²SCAN's deciding structures, on 24 k-points, scaled to their own volume of NiSi2: PBEsol (480 eV, lengths × 1.0007) and RPBE (480 eV, lengths × 1.0174). Lengths, charges and moments are r²SCAN's. A route is a chain of hops that carries N on without end, at least partly along the named direction, and its migration barrier is its highest point over that defect's lowest form. Each migration barrier counts from the lowest state in its own cell, so where the interface binds the mover it can have a higher one than the crystal and still carry more.", "known_errors": "In random cases without a gap, a second search, twice as hard and on another potential, changed the easiest direction's value by 0.03 eV on average (2% of the mean value), and by over 0.1 eV in 4 of 32, and the other direction's by 0.02 eV on average (1% of the mean value), and by over 0.1 eV in 3 of 32. In tests, mostly of metals' grain boundaries, a new search in a cell of about twice the area changed the easiest direction's value by 0.15 eV on average (8% of the mean value), and by over 0.1 eV in 7 of 12, and the other direction's by 0.13 eV on average (6% of the mean value), and by over 0.1 eV in 3 of 11. One ordered boundary or interface at 0 K isn't a real one, which is more disordered and has many routes. ", "lab_check": "This sort missed its lab check, of activation energies along wires' interfaces. Differences between liners or caps were off by 0.39 eV, or 128% of their measured size. Real liners and caps are often amorphous, and ours are crystals.", "clean_interface": {"method": "r²SCAN", "surface_cells_of_wire_and_partner": [7, 12], "angle_between_their_shortest_lattice_vectors_deg": 10.9, "wire_strain_percent": 0, "partner_principal_strains_percent": [-1.0, -1.0], "wire_thickness_A": 16.1, "partner_thickness_A": 10.9, "wire_atoms_in_a_full_layer": 21, "wire_atoms_added_at_the_interface": 0, "wires_outer_layers": [{"atoms": 21, "spacing_from_the_partners_first_layer_A": 2.84}], "pairs_across_the_interface": {"Ni-N": {"shortest_A": 4.12}, "Ni-Ta": {"shortest_A": 3.01, "within_3.53_A": {"pairs_per_nm2": 13.7, "mean_A": 3.1}}, "Si-N": {"shortest_A": 3.57}, "Si-Ta": {"shortest_A": 2.47, "within_3.37_A": {"pairs_per_nm2": 30.7, "mean_A": 2.84}}}, "a_layer_of_the_wire": "It has 3 planes, over which its values are means. The outermost plane is 2.12 Å from the partner's first layer.", "work_of_separation_J_m2": 3.55, "work_of_adhesion_against_a_perfect_face_J_m2": 3.55, "work_of_parting_one_layer_within_the_wire_J_m2": 2.13, "found_by": "learned potentials' searches over translations and the number of the wire's formula units, with the lowest forms relaxed in r²SCAN. The orientation and termination were chosen, and the interface was kept sharp."}, "in_the_perfect_crystal": [{"defect": "N as an interstitial", "searched": {"PET-MAD": {"starts": 23, "forms": 2, "paths": 53}, "r²SCAN": {"forms": 2, "paths": 2, "further_tops_looked_at": 3}}, "forms": [{"form": "A", "N": {"neighbours_A": {"Si": [1.67, 1.67], "Ni": [1.84]}, "next_atom_beyond_those_A": 2.63, "Voronoi_volume_A3": 11.2, "Bader_charge_e": -2.07}, "over_the_lowest_form_eV": {"r²SCAN": 0.0}}], "main_hops": [{"hop": 1, "between_forms": ["A", "A"], "atoms_that_move_A": [["N", 2.27]], "N_at_the_top": {"neighbours_A": {"Si": [1.65, 1.65], "Ni": [2.09, 2.09]}, "next_atom_beyond_those_A": 2.89, "Voronoi_volume_A3": 10.9, "Bader_charge_e": -2.14}, "top_over_its_two_ends_eV": {"r²SCAN": [0.41, 0.41]}, "top_over_the_lowest_form_eV": {"r²SCAN": 0.41}}], "lowest_route_in_any_direction": {"hops_in_a_repeat": 2, "repeat_A": 3.8, "highest_hop": 1, "migration_barrier_eV": {"r²SCAN": 0.41, "PBEsol": 0.35, "RPBE": 0.33}}}], "at_the_interface": [{"defect": "N as an interstitial", "searched": {"PET-MAD": {"starts": 107, "forms": 57, "paths": 480}, "r²SCAN": {"forms": 18, "paths": 5, "further_tops_looked_at": 50}}, "forms": [{"form": "A", "N": {"height_A": -0.17, "neighbours_A": {"Si": [1.74], "Ni": [2.04], "Ta": [2.04, 2.11, 2.15]}, "next_atom_beyond_those_A": 2.71, "Voronoi_volume_A3": 10.1, "Bader_charge_e": -1.91}, "over_the_lowest_form_eV": {"r²SCAN": 0.0}}, {"form": "B", "N": {"height_A": -0.06, "neighbours_A": {"Si": [1.69], "Ta": [2.03, 2.03, 2.03]}, "next_atom_beyond_those_A": 2.56, "Voronoi_volume_A3": 11.7, "Bader_charge_e": -1.92}, "over_the_lowest_form_eV": {"r²SCAN": 0.53}}, {"form": "C", "N": {"height_A": -0.14, "neighbours_A": {"Si": [1.88], "Ni": [1.93], "Ta": [2.04, 2.08, 2.19]}, "next_atom_beyond_those_A": 2.72, "Voronoi_volume_A3": 9.8, "Bader_charge_e": -1.83}, "over_the_lowest_form_eV": {"r²SCAN": 0.85}}, {"form": "D", "N": {"height_A": 0.17, "neighbours_A": {"Si": [1.96], "Ta": [1.97, 1.98, 1.99]}, "next_atom_beyond_those_A": 2.74, "Voronoi_volume_A3": 10.3, "Bader_charge_e": -1.78}, "over_the_lowest_form_eV": {"r²SCAN": 1.07}}], "main_hops": [{"hop": 1, "between_forms": ["C", "C"], "atoms_that_move_A": [["Ni", 0.65]], "Ni_at_the_top": {"height_A": -1.95, "neighbours_A": {"N": [1.92], "Si": [2.27, 2.32, 2.35, 2.35, 2.44, 2.46, 2.46]}, "next_atom_beyond_those_A": 3.44, "Voronoi_volume_A3": 10.7, "Bader_charge_e": -0.56}, "top_over_its_two_ends_eV": {"r²SCAN": [0.15, 0.15]}, "top_over_the_lowest_form_eV": {"r²SCAN": 0.99}}, {"hop": 2, "between_forms": ["A", "C"], "atoms_that_move_A": [["N", 2.61]], "N_at_the_top": {"height_A": -0.14, "neighbours_A": {"Si": [1.8], "Ta": [2.0, 2.02], "Ni": [2.05]}, "next_atom_beyond_those_A": 2.76, "Voronoi_volume_A3": 10.7, "Bader_charge_e": -1.84}, "top_over_its_two_ends_eV": {"r²SCAN": [1.36, 0.51]}, "top_over_the_lowest_form_eV": {"r²SCAN": 1.36}}, {"hop": 3, "between_forms": ["D", "B"], "atoms_that_move_A": [["N", 1.64]], "N_at_the_top": {"height_A": 0.07, "neighbours_A": {"Si": [1.75], "Ta": [1.95, 1.97]}, "next_atom_beyond_those_A": 2.57, "Voronoi_volume_A3": 11.1, "Bader_charge_e": -1.91}, "top_over_its_two_ends_eV": {"r²SCAN": [0.68, 1.22]}, "top_over_the_lowest_form_eV": {"r²SCAN": 1.75}}, {"hop": 4, "between_forms": ["A", "D"], "atoms_that_move_A": [["N", 1.81]], "N_at_the_top": {"height_A": -0.2, "neighbours_A": {"Ta": [1.99, 2.02], "Ni": [2.02], "Si": [2.05]}, "next_atom_beyond_those_A": 2.44, "Voronoi_volume_A3": 10.5, "Bader_charge_e": -1.67}, "top_over_its_two_ends_eV": {"r²SCAN": [1.92, 0.85]}, "top_over_the_lowest_form_eV": {"r²SCAN": 1.92}}], "lowest_route_along_[-101]": {"hops_in_a_repeat": 7, "repeat_A": {"[-101]": 1.91, "[1-21]": 9.89}, "highest_hop": 4, "migration_barrier_eV": {"r²SCAN": 1.92, "PBEsol": 1.68, "RPBE": 1.71}}, "lowest_route_along_[1-21]": {"hops_in_a_repeat": 7, "repeat_A": {"[-101]": 1.91, "[1-21]": 9.89}, "highest_hop": 4, "migration_barrier_eV": {"r²SCAN": 1.92, "PBEsol": 1.68, "RPBE": 1.71}}}], "result": {"in the perfect crystal": {"migration_barrier_eV": {"r²SCAN": 0.41, "PBEsol": 0.35, "RPBE": 0.33}}, "along [-101]": {"migration_barrier_eV": {"r²SCAN": 1.92, "PBEsol": 1.68, "RPBE": 1.71}}, "along [1-21]": {"migration_barrier_eV": {"r²SCAN": 1.92, "PBEsol": 1.68, "RPBE": 1.71}}, "segregation_energy_eV_negative_if_bound": {"r²SCAN": -2.32, "PBEsol": -2.31, "RPBE": -2.14}, "easiest_top_over_the_lowest_state_in_the_perfect_crystal_eV": {"r²SCAN": -0.4, "PBEsol": -0.63, "RPBE": -0.43}, "easiest_direction_less_the_perfect_crystal_eV": {"r²SCAN": 1.5, "PBEsol": 1.33, "RPBE": 1.39}, "agreement": "The methods agree on the sign. In r²SCAN, PBEsol and RPBE the migration barrier is higher along the interface. They span 0.17 eV, or 11% of the largest.", "with_the_segregation_energy_counted": {"about": "That difference plus the segregation energy is the change in the activation energy of the flux that this defect carries, while it's dilute and in equilibrium with the perfect crystal. A strongly bound one soon fills its sites, and then gains less. Another defect may carry more.", "easiest_direction_less_the_perfect_crystal_eV": {"r²SCAN": -0.81, "PBEsol": -0.99, "RPBE": -0.76}, "agreement": "The methods agree on the sign. In r²SCAN, PBEsol and RPBE that flux has a lower activation energy along the interface. They span 0.23 eV, or 23% of the largest."}, "log10_rates": {"about": "The common logarithm of (kT/h) exp(−E/kT), per second, with that migration barrier as E. The prefactor is assumed, and entropies and correlation are left out, so it may be off by a few powers of ten. It's for a defect that is already there.", "at_100_C": {"easiest direction": {"r²SCAN": -13.0, "PBEsol": -9.8, "RPBE": -10.2, "spread": 3.2}, "perfect crystal": {"r²SCAN": 7.4, "PBEsol": 8.2, "RPBE": 8.4, "spread": 1.0}}, "at_400_C": {"easiest direction": {"r²SCAN": -1.2, "PBEsol": 0.6, "RPBE": 0.3, "spread": 1.8}, "perfect crystal": {"r²SCAN": 10.1, "PBEsol": 10.5, "RPBE": 10.7, "spread": 0.6}}}}, "structures": {"of": "N as an interstitial, at the interface, relaxed in r²SCAN", "cell_A": [[9.52, 3.2978, 0.0], [-7.616, 6.5957, 0.0], [0.0, 0.0, 26.9676]], "interface_at_z_A": 13.48, "symbols": "Si Si Si Si Si Si Si Ni Ni Ni Ni Ni Ni Ni Si Si Si Si Si Si Si N N N N N N N N N N N N Ta Ta Ta Ta Ta Ta Ta Ta Ta Ta Ta Ta Si Si Si Si Si Si Si Ni Ni Ni Ni Ni Ni Ni Si Si Si Si Si Si Si Si Si Si Si Si Si Si Ni Ni Ni Ni Ni Ni Ni Si Si Si Si Si Si Si Si Si Si Si Si Si Si Ni Ni Ni Ni Ni Ni Ni Si Si Si Si Si Si Si Si Si Si Si Si Si Si Ni Ni Ni Ni Ni Ni Ni Si Si Si Si Si Si Si Ta Ta Ta Ta Ta Ta Ta Ta Ta Ta Ta Ta N N N N N N N N N N N N Ta Ta Ta Ta Ta Ta Ta Ta Ta Ta Ta Ta N N N N N N N N N N N N Ta Ta Ta Ta Ta Ta Ta Ta Ta Ta Ta Ta N", "lowest_form_A": [[-7.61, 6.6, 25.38], [-1.95, 3.1, 25.42], [-3.95, 6.74, 25.42], [2.03, 3.43, 25.39], [0.2, 6.65, 25.42], [5.54, 3.34, 25.39], [3.86, 6.42, 25.39], [0.0, 8.83, 26.05], [5.7, 5.43, 26.37], [-5.74, 5.48, 26.05], [0.04, 2.18, 26.05], [-1.9, 5.5, 25.77], [3.76, 2.24, 26.37], [1.97, 5.52, 26.37], [7.63, 4.37, 26.93], [-3.8, 4.42, 26.81], [1.88, 1.1, 26.93], [-0.02, 4.39, 26.81], [-1.89, 7.68, 26.81], [3.81, 4.4, 0.14], [1.92, 7.72, 26.93], [3.81, 4.4, 21.87], [0.02, 7.69, 21.76], [0.96, 4.91, 21.77], [1.92, 2.19, 21.81], [4.79, 1.67, 21.77], [-1.9, 5.5, 21.66], [-0.96, 2.73, 21.76], [-4.76, 6.06, 21.76], [5.68, 6.61, 21.77], [6.66, 3.87, 21.81], [-7.61, 6.6, 21.84], [2.84, 7.13, 21.81], [5.39, 5.03, 23.35], [1.53, 8.22, 23.31], [2.47, 5.45, 23.35], [3.57, 2.71, 23.35], [6.4, 2.23, 23.23], [-0.36, 5.99, 23.13], [0.64, 3.23, 23.23], [-3.1, 6.58, 23.13], [-2.24, 3.91, 23.13], [-1.26, 1.16, 23.31], [-5.98, 7.11, 23.31], [4.39, 7.72, 23.23], [-5.73, 5.49, 1.44], [-0.02, 2.18, 1.44], [-1.92, 5.48, 1.29], [3.78, 2.2, 1.63], [1.9, 5.48, 1.63], [-0.01, 8.78, 1.43], [5.68, 5.46, 1.63], [1.88, 7.72, 2.3], [7.63, 4.36, 2.3], [-3.82, 4.43, 2.23], [1.85, 1.06, 2.3], [-0.07, 4.36, 2.23], [-1.88, 7.65, 2.23], [3.78, 4.37, 2.46], [-7.64, 6.58, 3.12], [-1.95, 3.28, 3.04], [-3.82, 6.59, 3.04], [1.84, 3.27, 3.08], [-0.01, 6.56, 3.04], [5.71, 3.26, 3.06], [3.79, 6.6, 3.06], [-3.85, 4.4, 4.58], [1.85, 1.06, 4.63], [-0.08, 4.35, 4.58], [-1.91, 7.65, 4.58], [3.76, 4.36, 4.7], [1.86, 7.68, 4.63], [7.59, 4.36, 4.62], [3.78, 6.58, 5.38], [-7.66, 6.56, 5.46], [-1.99, 3.25, 5.37], [-3.83, 6.6, 5.37], [1.82, 3.25, 5.4], [-0.02, 6.53, 5.38], [5.68, 3.25, 5.37], [-5.72, 5.46, 6.15], [-0.09, 2.18, 6.19], [-1.95, 5.45, 6.16], [3.76, 2.18, 6.18], [1.87, 5.45, 6.18], [-0.06, 8.73, 6.16], [5.65, 5.44, 6.2], [-2.0, 3.26, 7.73], [-3.83, 6.56, 7.71], [1.8, 3.27, 7.74], [-0.07, 6.52, 7.73], [5.64, 3.24, 7.72], [3.77, 6.54, 7.72], [-7.68, 6.54, 7.76], [5.62, 5.42, 8.53], [-5.7, 5.42, 8.44], [-0.11, 2.18, 8.51], [-1.96, 5.43, 8.45], [3.74, 2.19, 8.49], [1.86, 5.44, 8.51], [-0.11, 8.72, 8.45], [-3.77, 4.34, 9.44], [1.84, 1.02, 9.16], [-0.11, 4.42, 9.43], [-2.0, 7.56, 9.36], [3.72, 4.35, 9.38], [1.84, 7.67, 9.15], [7.53, 4.33, 9.26], [-0.05, 2.18, 10.81], [-1.93, 5.48, 12.46], [3.69, 2.12, 10.8], [1.84, 5.48, 10.86], [-0.12, 8.73, 10.75], [5.6, 5.42, 10.87], [-5.71, 5.38, 10.73], [7.58, 4.29, 11.54], [-3.89, 4.21, 11.81], [1.8, 0.99, 11.39], [0.07, 4.38, 11.78], [-2.03, 7.67, 11.69], [3.65, 4.37, 11.8], [1.87, 7.75, 11.37], [-1.74, 3.07, 12.32], [-4.21, 6.45, 12.38], [1.88, 3.03, 12.44], [0.12, 6.88, 12.36], [5.37, 3.16, 12.4], [3.57, 6.64, 12.45], [-7.6, 6.54, 12.34], [5.38, 4.99, 14.58], [1.65, 8.18, 14.42], [2.55, 5.45, 14.57], [3.53, 2.8, 14.55], [-1.23, 8.78, 14.59], [-0.29, 5.99, 14.62], [0.59, 3.33, 14.59], [-3.12, 6.65, 14.61], [-2.27, 3.88, 14.62], [8.23, 4.4, 14.5], [1.63, 0.61, 14.42], [-5.02, 4.43, 14.57], [3.82, 4.41, 16.04], [0.04, 7.68, 16.01], [0.98, 4.94, 16.06], [1.91, 2.22, 15.98], [4.79, 1.69, 16.04], [-1.9, 5.5, 16.07], [-0.97, 2.73, 16.03], [-4.75, 6.09, 16.0], [5.7, 6.59, 16.06], [6.67, 3.85, 16.02], [-7.6, 6.6, 15.92], [2.88, 7.14, 15.98], [5.4, 4.95, 17.48], [1.61, 8.25, 17.42], [2.55, 5.5, 17.47], [3.5, 2.76, 17.46], [-1.25, 8.8, 17.46], [-0.3, 6.05, 17.47], [0.64, 3.29, 17.46], [-3.17, 6.61, 17.46], [-2.22, 3.85, 17.47], [8.26, 4.39, 17.44], [1.59, 0.56, 17.42], [-5.08, 4.41, 17.45], [3.81, 4.4, 18.92], [0.02, 7.71, 18.89], [0.97, 4.94, 18.9], [1.92, 2.2, 18.9], [4.77, 1.67, 18.9], [-1.9, 5.5, 18.89], [-0.94, 2.74, 18.9], [-4.77, 6.06, 18.89], [5.7, 6.6, 18.91], [6.68, 3.85, 18.91], [-7.6, 6.6, 18.89], [2.86, 7.15, 18.9], [5.39, 4.95, 20.38], [1.6, 8.25, 20.36], [2.55, 5.49, 20.38], [3.5, 2.76, 20.38], [6.36, 2.21, 20.35], [-0.3, 6.04, 20.32], [0.64, 3.28, 20.35], [-3.17, 6.61, 20.32], [-2.22, 3.84, 20.32], [8.26, 4.39, 20.36], [1.59, 0.55, 20.36], [4.43, 7.7, 20.35], [-2.86, 0.59, 13.31]], "top_of_the_easiest_route_A": [[-7.61, 6.6, 25.38], [-1.95, 3.1, 25.42], [-3.95, 6.74, 25.42], [2.03, 3.43, 25.39], [0.2, 6.65, 25.42], [5.54, 3.34, 25.39], [3.86, 6.42, 25.39], [0.0, 8.83, 26.05], [5.7, 5.43, 26.37], [-5.74, 5.48, 26.05], [0.04, 2.18, 26.05], [-1.9, 5.5, 25.77], [3.76, 2.24, 26.37], [1.97, 5.52, 26.37], [7.63, 4.37, 26.93], [-3.8, 4.42, 26.81], [1.88, 1.1, 26.93], [-0.02, 4.39, 26.81], [-1.89, 7.68, 26.81], [3.81, 4.4, 0.14], [1.92, 7.72, 26.93], [3.81, 4.4, 21.87], [0.02, 7.69, 21.76], [0.96, 4.91, 21.77], [1.92, 2.19, 21.81], [4.79, 1.67, 21.77], [-1.9, 5.5, 21.66], [-0.96, 2.73, 21.76], [-4.76, 6.06, 21.76], [5.68, 6.61, 21.77], [6.66, 3.87, 21.81], [-7.61, 6.6, 21.84], [2.84, 7.13, 21.81], [5.39, 5.03, 23.35], [1.53, 8.22, 23.31], [2.47, 5.45, 23.35], [3.57, 2.71, 23.35], [6.4, 2.23, 23.23], [-0.36, 5.99, 23.13], [0.64, 3.23, 23.23], [-3.1, 6.58, 23.13], [-2.24, 3.91, 23.13], [-1.26, 1.16, 23.31], [-5.98, 7.11, 23.31], [4.39, 7.72, 23.23], [-5.71, 5.47, 1.44], [-0.0, 2.16, 1.43], [-1.91, 5.47, 1.29], [3.8, 2.18, 1.62], [1.92, 5.46, 1.63], [0.01, 8.76, 1.43], [5.69, 5.44, 1.63], [1.91, 7.7, 2.3], [7.65, 4.34, 2.29], [-3.8, 4.41, 2.23], [1.87, 1.05, 2.3], [-0.05, 4.34, 2.23], [-1.86, 7.63, 2.23], [3.8, 4.36, 2.46], [-7.62, 6.56, 3.11], [-1.93, 3.25, 3.04], [-3.8, 6.58, 3.04], [1.87, 3.25, 3.08], [0.01, 6.53, 3.04], [5.73, 3.24, 3.06], [3.82, 6.58, 3.07], [-3.81, 4.36, 4.58], [1.88, 1.02, 4.62], [-0.04, 4.31, 4.58], [-1.87, 7.61, 4.58], [3.79, 4.32, 4.71], [1.91, 7.64, 4.63], [7.63, 4.32, 4.61], [3.82, 6.54, 5.39], [-7.62, 6.52, 5.45], [-1.96, 3.21, 5.38], [-3.79, 6.57, 5.37], [1.86, 3.22, 5.41], [0.03, 6.49, 5.37], [5.72, 3.22, 5.37], [-5.68, 5.43, 6.14], [-0.04, 2.14, 6.18], [-1.91, 5.41, 6.15], [3.8, 2.15, 6.18], [1.92, 5.41, 6.2], [-0.02, 8.69, 6.15], [5.7, 5.4, 6.22], [-1.94, 3.2, 7.74], [-3.78, 6.51, 7.71], [1.86, 3.21, 7.75], [-0.0, 6.45, 7.72], [5.7, 3.19, 7.72], [3.84, 6.48, 7.74], [-7.63, 6.49, 7.75], [5.69, 5.36, 8.58], [-5.66, 5.37, 8.42], [-0.05, 2.12, 8.49], [-1.91, 5.37, 8.43], [3.8, 2.14, 8.49], [1.93, 5.38, 8.53], [-0.06, 8.65, 8.43], [-3.71, 4.3, 9.41], [1.9, 0.98, 9.14], [-0.06, 4.35, 9.41], [-1.96, 7.48, 9.36], [3.8, 4.28, 9.42], [1.9, 7.61, 9.16], [7.61, 4.25, 9.25], [0.01, 2.1, 10.8], [-1.9, 5.4, 12.44], [3.8, 2.09, 10.84], [1.91, 5.38, 10.89], [-0.06, 8.6, 10.7], [5.7, 5.34, 10.95], [-5.65, 5.33, 10.71], [7.68, 4.14, 11.53], [-3.83, 4.18, 11.77], [1.89, 0.96, 11.35], [0.1, 4.27, 11.75], [-1.97, 7.59, 11.69], [3.75, 4.29, 11.84], [1.93, 7.67, 11.39], [-1.75, 2.95, 12.35], [-4.16, 6.41, 12.38], [1.93, 2.96, 12.45], [0.18, 6.7, 12.3], [5.65, 3.15, 12.35], [3.69, 6.54, 12.41], [-7.44, 6.46, 12.28], [5.34, 5.0, 14.53], [1.56, 8.23, 14.41], [2.55, 5.48, 14.56], [3.57, 2.81, 14.55], [-1.26, 8.7, 14.61], [-0.3, 5.98, 14.62], [0.62, 3.34, 14.58], [-3.12, 6.63, 14.62], [-2.28, 3.85, 14.62], [8.31, 4.47, 14.53], [1.63, 0.62, 14.41], [-5.06, 4.43, 14.56], [3.82, 4.42, 16.03], [0.03, 7.68, 16.03], [0.97, 4.95, 16.07], [1.92, 2.24, 15.98], [4.76, 1.68, 16.06], [-1.91, 5.5, 16.08], [-0.97, 2.77, 16.05], [-4.76, 6.09, 16.0], [5.69, 6.6, 16.05], [6.65, 3.86, 16.0], [-7.6, 6.61, 15.94], [2.86, 7.15, 15.97], [5.4, 4.95, 17.46], [1.6, 8.26, 17.42], [2.55, 5.51, 17.46], [3.49, 2.76, 17.46], [-1.26, 8.81, 17.46], [-0.31, 6.05, 17.47], [0.64, 3.3, 17.46], [-3.18, 6.61, 17.47], [-2.22, 3.86, 17.47], [8.25, 4.4, 17.44], [1.59, 0.57, 17.42], [-5.08, 4.42, 17.45], [3.81, 4.41, 18.92], [0.02, 7.71, 18.9], [0.97, 4.94, 18.91], [1.91, 2.2, 18.9], [4.76, 1.67, 18.91], [-1.9, 5.5, 18.89], [-0.95, 2.74, 18.9], [-4.77, 6.06, 18.89], [5.7, 6.6, 18.9], [6.67, 3.86, 18.9], [-7.61, 6.6, 18.89], [2.85, 7.16, 18.9], [5.39, 4.95, 20.38], [1.6, 8.25, 20.36], [2.54, 5.49, 20.38], [3.5, 2.76, 20.38], [6.36, 2.21, 20.35], [-0.3, 6.05, 20.32], [0.64, 3.29, 20.35], [-3.18, 6.61, 20.32], [-2.23, 3.84, 20.32], [8.25, 4.39, 20.36], [1.59, 0.56, 20.36], [4.43, 7.7, 20.35], [-2.05, -0.14, 13.29]]}, "run_times": ["search for forms and paths on the learned potential PET-MAD (190 atoms): 9,270 s on 16 vCPUs (AMD EPYC).", "r²SCAN relaxations of forms, paths and saddles in the DFT code, 16 runs (190 atoms): 14 to 143 s each on one H100.", "force constants on the learned potential PET-MAD, from which DFT's optimiser starts, 9 runs (190 atoms): 63 to 327 s each on 8 vCPUs (AMD EPYC, Intel Xeon).", "search for forms and paths on the learned potential PET-MAD, 19 runs (97 to 190 atoms): 3 to 3,446 s each on 8 vCPUs (AMD EPYC, Intel Xeon).", "r²SCAN single point, with a search for lower electronic states, in the DFT code, 8 runs (190 atoms): 67 to 76 s each on one H100.", "PBEsol stresses of the perfect crystal, for its lattice, in the DFT code (3 atoms): 6 s on 16 vCPUs (AMD EPYC).", "PBEsol single point, with a search for lower electronic states, in the DFT code, 2 runs (190 atoms): 32 to 41 s each on one H100.", "RPBE stresses of the perfect crystal, for its lattice, in the DFT code (3 atoms): 6 s on 16 vCPUs (AMD EPYC).", "RPBE single point, with a search for lower electronic states, in the DFT code, 2 runs (190 atoms): 32 s each on one H100.", "r²SCAN single point, with a search for lower electronic states, in the DFT code (189 atoms): 75 s on one H200.", "PBEsol single point, with a search for lower electronic states, in the DFT code (189 atoms): 39 s on one H200.", "RPBE single point, with a search for lower electronic states, in the DFT code (189 atoms): 31 s on one H200.", "r²SCAN relaxations of forms, paths and saddles in the DFT code, 7 runs (97 atoms): 65 to 1,373 s each on 8 vCPUs (AMD EPYC, Intel Xeon).", "r²SCAN single point, with a search for lower electronic states, in the DFT code, 3 runs (96 to 97 atoms): 501 to 725 s each on 8 vCPUs (AMD EPYC, Intel Xeon).", "PBEsol single point, with a search for lower electronic states, in the DFT code, 3 runs (96 to 97 atoms): 236 to 284 s each on 8 vCPUs (AMD EPYC, Intel Xeon).", "RPBE single point, with a search for lower electronic states, in the DFT code, 3 runs (96 to 97 atoms): 290 to 394 s each on 8 vCPUs (AMD EPYC, AMD EPYC 9755, Intel Xeon)."]}